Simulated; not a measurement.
{"property": "how strain changes a point defect's energies", "host": "monoclinic HfO2", "formula": "HfO2", "defect": "C on a site of O paired with Si on a site of Hf", "symbol": "C_O–Si_Hf", "method": "Plane-wave PAW DFT, in a supercell of 144 sites with one k-point away from Γ, Gaussian smearing of 0.01 eV and no symmetry, at 0 K and without vibrations, dispersion or spin–orbit coupling. Each charge starts from its own lowest site, structure and spin, which a search of many sites, rebonded shapes and random moves had found in r²SCAN and HSE06, without strain and with an older build. HSE06 relaxed the atoms to 0.005 eV/Å without strain, and to 0.01 at each strain of the series. DD-r²SCAN and r²SCAN each moved the atoms again, without strain. Each method has its own lattice and elastic constants, and its cutoff's middle is 510 eV in HSE06, 570 eV in DD-r²SCAN and 570 eV in r²SCAN. DD-r²SCAN is a dielectric-dependent global hybrid on r²SCAN, whose 22.0% of exact exchange is the inverse of r²SCAN's optical permittivity. Each relaxed cell was searched for lower electronic states, with an open shell's net spin held. A strained one starts from the unstrained structure and magnetic order, so another form may come lower under strain. Dipoles come from the stress less the perfect supercell's, averaged over the defect's own symmetry. Charged formation energies have Kumagai and Oba's correction, with r²SCAN's static permittivity and its slope in the strain. Their dipoles take the band edge's own slope, in place of the program's estimated offset.", "known_error": "Against measurements, and as a share of their mean size, HSE06 missed the volumes of 12 dopants in Si, Ge, GaAs and diamond by 20% on average, the pressure shifts of 16 levels in Si, Ge, GaAs and InP by 19%, and the traceless dipoles of 6 defects in Si and diamond by 26%, with every clear sign right. Most of those levels' shifts are largely the band's own. No other host was checked, and so no oxide or nitride.", "definitions": "Strain and stress are positive in tension. The conventional cell's a lies along x and its b in the plane of x and y, and tensors are listed as xx, yy, zz, yz, xz and xy. The elastic dipole is minus the formation energy's slope in the strain, with the atoms' chemical potentials fixed. The relaxation volume is that energy's slope in the pressure, where 1 Å³ is 6.24 meV/GPa. It's the crystal's change of volume at a fixed number of sites. An atom's listed neighbours are only its nearest, and may leave out bonds that are over about a tenth longer. A charged defect's values depend on where its electrons go, and have the Fermi level tied to the valence band's top unless they name the conduction band. Where a strain splits either edge, dipoles and slopes take its mean, while the series takes the highest valence state and the lowest conduction one. Under biaxial strain the crystal is a film on the named plane with a free face, and under uniaxial stress a bar along the named direction with free sides, both by linear elasticity. The values hold only for the printed form and its copies under the host's symmetry. Any form on an unlike site or along an unlike bond wasn't strained, though it can lie close in energy and have slopes of the other sign.", "notes": ["By the search it can also take the charge +4 and +6, at which it wasn't strained.", "All the methods share a supercell and k-point that needn't have the host's symmetry. Where an unpaired electron has nearly equal orbitals to choose from, that can pick one or turn the dipole."], "host_crystal": {"space_group": "P2_1/c", "a_b_c_Å": {"HSE06": [5.127, 5.174, 5.302], "DD-r²SCAN": [5.102, 5.164, 5.274], "r²SCAN": [5.113, 5.182, 5.295]}, "β_in_HSE06_degrees": 99.6, "volume_per_atom_Å3": {"HSE06": 11.56, "DD-r²SCAN": 11.42, "r²SCAN": 11.53}, "bulk_modulus_GPa": {"HSE06": 209, "DD-r²SCAN": 202, "r²SCAN": 195}, "elastic_constants_in_HSE06_GPa": {"C11": 358, "C12": 180, "C13": 107, "C15": 45, "C22": 421, "C23": 174, "C25": -9, "C33": 305, "C35": 2, "C44": 97, "C46": -11, "C55": 101, "C66": 141}, "band_gap_eV": {"HSE06": 5.72, "DD-r²SCAN": 6.59, "r²SCAN": 4.59}, "gap_under_pressure_meV_per_GPa": {"HSE06": 0.4, "DD-r²SCAN": 7.8, "r²SCAN": 5.4}, "dipole_to_add_per_unit_charge_for_the_conduction_band_in_HSE06_eV": [0.9, 1.7, -2.1, 0.0, -2.7, 0.0]}, "states": [{"charge": 3, "net_spin_μB": 1, "structure_in_HSE06": {"point_group_within_0.04_Å": "1", "in_words": "One Si has 4 O at 1.70 to 1.83 Å and 1 C at 1.84 Å, and lies 0.78 Å from a site of Hf, which in the perfect crystal has 7 neighbours at a mean 2.15 Å. One C lies between the sites, with 2 O at 1.32 to 1.38 Å and 1 Si at 1.84 Å. A site of O, which in the perfect crystal has 3 neighbours at a mean 2.08 Å, is empty, with 2 Hf at 2.25 to 2.27 Å and 1 Si at 2.67 Å from its middle. The host's other largest moves are O by 0.43 Å. The largest moments, in μB, are 0.44 on C, 0.14 on O, 0.11 on Hf and 0.10 on O.", "nearest_atoms_Å": ["Si 1.38 0.08 0.27", "C -0.28 0.76 -0.14", "O -0.73 1.63 0.75", "O -0.35 1.15 -1.46", "O 1.42 -1.14 1.46", "O 2.23 1.24 -0.73", "O 1.71 -1.17 -0.95", "O 1.73 1.21 1.67", "Hf -2.39 -2.49 0.68", "Hf -1.92 -0.11 -2.11"]}, "Bader_charges_and_volumes_in_HSE06": "Si +3.22 e and 3.1 Å³; C +0.45 e and 10.2 Å³; the perfect host's Hf +2.77 e and 9.8 Å³; the perfect host's O -1.39 e and 12.5 Å³", "elastic_dipole_eV": {"HSE06": [4.7, 1.6, 0.1, -3.1, 4.3, -1.4], "DD-r²SCAN": [3.3, 1.4, -2.8, -3.2, 4.8, -1.7], "r²SCAN": [4.2, 1.9, -1.8, -2.9, 4.4, -1.8]}, "relaxation_volume_Å3": {"HSE06": 1.0, "DD-r²SCAN": -0.9, "r²SCAN": 0.0}, "relaxation_volume_with_the_Fermi_level_at_the_conduction_band_Å3": {"HSE06": 1.2, "DD-r²SCAN": 2.8, "r²SCAN": 2.6}, "slopes_of_the_formation_energy": {"meV_per_%_of_biaxial_strain": {"(0 0 1)": {"HSE06": -47, "DD-r²SCAN": -60, "r²SCAN": -65}}, "meV_per_%_of_strain_under_uniaxial_stress": {"[1 0 0]": {"HSE06": -20, "DD-r²SCAN": -5, "r²SCAN": -14}}}}, {"charge": 2, "net_spin_μB": 0, "structure_in_HSE06": {"point_group_within_0.1_Å": "1", "in_words": "One Si has 4 O at 1.72 to 1.86 Å and 1 C at 1.84 Å, and lies 0.69 Å from a site of Hf, which in the perfect crystal has 7 neighbours at a mean 2.15 Å. One C lies between the sites, with 2 O at 1.42 to 1.46 Å and 1 Si at 1.84 Å. A site of O, which in the perfect crystal has 3 neighbours at a mean 2.08 Å, is empty, with 2 Hf at 2.15 to 2.19 Å and 1 Si at 2.58 Å from its middle. The host's other largest moves are O by 0.39 Å.", "nearest_atoms_Å": ["Si 1.37 0.14 0.26", "C -0.35 0.63 -0.16", "O -0.69 1.64 0.78", "O -0.21 1.23 -1.48", "O 1.50 -1.07 1.48", "O 2.29 1.29 -0.71", "O 1.80 -1.12 -0.94", "O 1.78 1.27 1.68", "Hf -1.76 -0.02 -1.99", "Hf -2.29 -2.38 0.68"]}, "Bader_charges_and_volumes_in_HSE06": "Si +3.18 e and 3.2 Å³; C -0.15 e and 11.8 Å³", "elastic_dipole_eV": {"HSE06": [3.3, -4.1, -6.4, -3.6, 1.5, -2.7], "DD-r²SCAN": [2.6, -4.6, -8.1, -3.6, 1.8, -3.2], "r²SCAN": [3.3, -3.8, -7.1, -3.4, 1.7, -3.0]}, "relaxation_volume_Å3": {"HSE06": -1.9, "DD-r²SCAN": -3.1, "r²SCAN": -2.4}, "relaxation_volume_with_the_Fermi_level_at_the_conduction_band_Å3": {"HSE06": -1.8, "DD-r²SCAN": -0.6, "r²SCAN": -0.7}, "slopes_of_the_formation_energy": {"meV_per_%_of_biaxial_strain": {"(0 0 1)": {"HSE06": -46, "DD-r²SCAN": -52, "r²SCAN": -57}}, "meV_per_%_of_strain_under_uniaxial_stress": {"[1 0 0]": {"HSE06": -49, "DD-r²SCAN": -41, "r²SCAN": -45}}}}, {"charge": -2, "net_spin_μB": 0, "structure_in_HSE06": {"point_group_within_0.1_Å": "1", "in_words": "One Si has 3 O at 1.67 to 1.79 Å and 1 C at 1.84 Å, and lies 0.58 Å from a site of Hf, which in the perfect crystal has 7 neighbours at a mean 2.15 Å. One C has 1 Si at 1.84 Å and 3 Hf at 2.23 to 2.30 Å, and lies 0.38 Å from a site of O, which in the perfect crystal has 4 neighbours at a mean 2.20 Å. The host's other largest moves are O by 0.41 Å and O by 0.40 Å.", "nearest_atoms_Å": ["Si 0.51 0.53 0.55", "C -0.52 -0.53 -0.55", "O 1.86 -0.38 0.90", "O 1.12 1.97 -0.10", "O 0.59 1.16 2.22", "Hf -2.16 -1.80 0.29", "Hf -1.76 0.28 -2.27", "Hf 0.37 -2.21 -1.82", "O -1.35 1.99 -1.17"]}, "Bader_charges_and_volumes_in_HSE06": "Si +3.07 e and 4.1 Å³; C -2.25 e and 17.2 Å³", "elastic_dipole_eV": {"HSE06": [13.8, -5.6, 1.9, -6.0, -3.1, -7.8], "DD-r²SCAN": [15.8, -6.2, 6.0, -6.4, -3.9, -8.3], "r²SCAN": [15.0, -5.9, 5.0, -6.1, -3.4, -8.0]}, "relaxation_volume_Å3": {"HSE06": 4.8, "DD-r²SCAN": 8.3, "r²SCAN": 7.6}, "relaxation_volume_with_the_Fermi_level_at_the_conduction_band_Å3": {"HSE06": 4.7, "DD-r²SCAN": 5.8, "r²SCAN": 5.9}, "slopes_of_the_formation_energy": {"meV_per_%_of_biaxial_strain": {"(0 0 1)": {"HSE06": -75, "DD-r²SCAN": -51, "r²SCAN": -54}}, "meV_per_%_of_strain_under_uniaxial_stress": {"[1 0 0]": {"HSE06": -172, "DD-r²SCAN": -200, "r²SCAN": -186}}}}], "levels": [{"transition": "(+3/+2)", "above_the_valence_band_eV": {"HSE06": 2.67, "DD-r²SCAN": 3.15, "r²SCAN": 1.91}, "growth_of_its_distance_from_the_valence_band_meV_per_GPa": {"HSE06": -18, "DD-r²SCAN": -13, "r²SCAN": -15}, "growth_of_its_distance_from_the_conduction_band_meV_per_GPa": {"HSE06": 19, "DD-r²SCAN": 21, "r²SCAN": 20}}, {"transition": "(+2/-2)", "notes": ["These charges' lowest forms are different centres, on unlike sites, along unlike axes or with their parts exchanged. So this level and its shifts hold only if the defect can move from one to the other."], "above_the_valence_band_eV": {"HSE06": 3.43, "DD-r²SCAN": 3.86, "r²SCAN": 2.58}, "growth_of_its_distance_from_the_valence_band_meV_per_GPa": {"HSE06": 11, "DD-r²SCAN": 18, "r²SCAN": 16}, "growth_of_its_distance_from_the_conduction_band_meV_per_GPa": {"HSE06": -10, "DD-r²SCAN": -10, "r²SCAN": -10}}], "agreement_of_the_methods": "Each of the defect's volumes and slopes has 3 methods. Of the 16 that aren't close to zero, they differ on the sign of 1 (the volume of the charge +3), and their range is a median 29% of the largest size. They agree on the order of the charges' volumes.", "series_in_HSE06": {"hydrostatic_pressure": {"volume_change_%": [-1.5, 0.0, 1.5], "pressure_GPa": [3.05, 0.0, -3.16], "band_gap_eV": [5.732, 5.718, 5.723], "charge_+3": {"change_in_formation_energy_meV": [0, 0, -50], "the_same_at_the_conduction_band_meV": [41, 0, -36], "mean_distance_from_Si_to_its_4_nearest_O_Å": [1.759, 1.764, 1.77], "mean_distance_from_C_to_its_2_nearest_O_Å": [1.348, 1.35, 1.352]}, "charge_+2": {"change_in_formation_energy_meV": [-48, 0, 18], "the_same_at_the_conduction_band_meV": [-21, 0, 27], "mean_distance_from_Si_to_its_4_nearest_O_Å": [1.777, 1.783, 1.79], "mean_distance_from_C_to_its_2_nearest_O_Å": [1.438, 1.44, 1.443]}, "charge_-2": {"change_in_formation_energy_meV": [120, 0, -75], "mean_distance_from_Si_to_its_3_nearest_O_Å": [1.713, 1.715, 1.718], "mean_distance_from_C_to_its_1_nearest_Si_Å": [1.831, 1.838, 1.846]}, "(+3/+2)_above_the_valence_band_eV": [2.622, 2.67, 2.738], "(+2/-2)_between_different_centres_above_the_valence_band_eV": [3.469, 3.427, 3.404]}, "biaxial_strain_on_(0 0 1)": {"strain_%": [-2.0, -1.0, 0.0, 1.0, 2.0], "stress_GPa": [-8.91, -4.41, 0.0, 4.24, 8.28], "volume_change_per_unit_strain": 1.08, "band_gap_eV": [5.882, 5.782, 5.718, 5.67, 5.63], "rise_of_the_valence_top_beyond_its_mean_slope_meV": [-37, -8, 0, -7, -28], "charge_+3": {"change_in_formation_energy_meV": [-46, 17, 0, -78, -207], "the_same_at_the_conduction_band_meV": [445, 208, 0, -223, -472], "mean_distance_from_Si_to_its_4_nearest_O_Å": [1.76, 1.762, 1.764, 1.766, 1.767], "mean_distance_from_C_to_its_2_nearest_O_Å": [1.348, 1.349, 1.35, 1.351, 1.353]}, "charge_+2": {"change_in_formation_energy_meV": [-18, 21, 0, -71, -183], "the_same_at_the_conduction_band_meV": [309, 148, 0, -167, -360], "mean_distance_from_Si_to_its_4_nearest_O_Å": [1.779, 1.781, 1.783, 1.785, 1.787], "mean_distance_from_C_to_its_2_nearest_O_Å": [1.438, 1.439, 1.44, 1.442, 1.444]}, "charge_-2": {"change_in_formation_energy_meV": [167, 76, 0, -73, -146], "mean_distance_from_Si_to_its_3_nearest_O_Å": [1.714, 1.714, 1.715, 1.717, 1.718], "mean_distance_from_C_to_its_1_nearest_Si_Å": [1.821, 1.829, 1.838, 1.847, 1.855]}, "(+3/+2)_above_the_valence_band_eV": [2.698, 2.674, 2.67, 2.678, 2.694], "(+2/-2)_between_different_centres_above_the_valence_band_eV": [3.473, 3.441, 3.427, 3.426, 3.437]}, "uniaxial_stress_along_[1 0 0]": {"strain_%": [-1.0, 0.0, 1.0], "stress_GPa": [-2.48, 0.0, 2.59], "volume_change_per_unit_strain": 0.49, "band_gap_eV": [5.737, 5.718, 5.7], "charge_+3": {"change_in_formation_energy_meV": [17, 0, -30], "the_same_at_the_conduction_band_meV": [73, 0, -85], "mean_distance_from_Si_to_its_4_nearest_O_Å": [1.765, 1.764, 1.764], "mean_distance_from_C_to_its_2_nearest_O_Å": [1.351, 1.35, 1.35]}, "charge_+2": {"change_in_formation_energy_meV": [50, 0, -56], "the_same_at_the_conduction_band_meV": [88, 0, -93], "mean_distance_from_Si_to_its_4_nearest_O_Å": [1.784, 1.783, 1.783], "mean_distance_from_C_to_its_2_nearest_O_Å": [1.441, 1.44, 1.44]}, "charge_-2": {"change_in_formation_energy_meV": [173, 0, -170], "mean_distance_from_Si_to_its_3_nearest_O_Å": [1.717, 1.715, 1.714], "mean_distance_from_C_to_its_1_nearest_Si_Å": [1.837, 1.838, 1.839]}, "(+3/+2)_above_the_valence_band_eV": [2.704, 2.67, 2.644], "(+2/-2)_between_different_centres_above_the_valence_band_eV": [3.458, 3.427, 3.399]}}, "run_times": ["HSE06 relaxation and search for lower states of the perfect supercell, in the DFT code (144 atoms): 42 s on one H200.", "HSE06 relaxation and search for lower states, in the DFT code, 3 runs (144 atoms): 39 to 45 s each on one H100.", "HSE06 relaxations and searches for lower states under strain of the perfect supercell, in the DFT code, 2 runs (144 atoms): 76 to 92 s each on one H200.", "HSE06 relaxations and searches for lower states under strain of the perfect supercell, in the DFT code (144 atoms): 138 s on one H100.", "HSE06 relaxations and searches for lower states under strain, in the DFT code, 3 runs (144 atoms): 236 to 342 s each on one H100.", "DD-r²SCAN relaxation and search for lower states of the perfect supercell, in the DFT code (144 atoms): 56 s on one H200.", "DD-r²SCAN relaxation and search for lower states, in the DFT code, 3 runs (144 atoms): 61 to 87 s each on one H100.", "r²SCAN relaxation and search for lower states of the perfect supercell, in the DFT code (144 atoms): 178 s on 16 vCPUs (AMD EPYC).", "r²SCAN relaxation and search for lower states, in the DFT code, 3 runs (144 atoms): 206 to 658 s each on 16 vCPUs (Intel Xeon)."]}